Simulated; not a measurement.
{"series": "Competing phases: perovskite BaTiO₃ with 2 M for Ba and 2 Al for Ti in 8 formula units, with its cations in a quasi-random order, stress-free", "what_changes": "M", "about": "These values are gathered from the members' own records, and the series may have further members that aren't given here. A pair of members is compared in the methods that have both. The methods disagree on it if two put it in opposite orders, each by more than any stated margin, and it's otherwise too close to tell if one is within that margin. Signs are counted likewise. A percentage is null where the mean size is within the margin. Agreement between methods doesn't show that they're right.", "quantities": [{"quantity": "its energy over the compounds into which it could split, in meV per formula unit", "methods_and_checks": ["DFT in VASP at 0 K, in small ordered cells, from structures that the learned potential PET-MAD proposed. Each functional has its own relaxations, but for HSE06, which is on the r²SCAN+rVV10 structures. For such cells it has no check against measurements. A doped cell is one arrangement in one shape of cell, either of which can decide the sign of a change."], "members": [{"member": "Nd", "note": "As the cell repeats, its added Nd and Al atoms form endless rows of sites under 4 Å apart. ", "r²SCAN+rVV10": 184.7, "PBEsol": 162.9, "LDA": 158.1, "HSE06": 195.4}, {"member": "Y", "note": "As the cell repeats, its added Y and Al atoms form endless rows of sites under 4 Å apart.", "r²SCAN+rVV10": 336.6, "PBEsol": 304.6, "LDA": 310.2, "HSE06": 330.0}], "agreement": {"margin": 1.5, "all methods": {"on_each_member's_sign": {"agree": 2, "disagree": 0}, "on_each_pair's_order": {"agree": 1, "disagree": 0}}, "PBEsol against r²SCAN+rVV10": {"on_each_member's_sign": {"agree": 2, "disagree": 0}, "on_each_pair's_order": {"agree": 1, "disagree": 0}, "mean_difference": -26.9, "mean_absolute_difference_as_percent_of_the_mean_size": 10.3, "mean_absolute_difference_in_changes_between_members_as_percent_of_their_mean_size": 6.7}, "LDA against r²SCAN+rVV10": {"on_each_member's_sign": {"agree": 2, "disagree": 0}, "on_each_pair's_order": {"agree": 1, "disagree": 0}, "mean_difference": -26.5, "mean_absolute_difference_as_percent_of_the_mean_size": 10.2, "mean_absolute_difference_in_changes_between_members_as_percent_of_their_mean_size": 0.1}, "HSE06 against r²SCAN+rVV10": {"on_each_member's_sign": {"agree": 2, "disagree": 0}, "on_each_pair's_order": {"agree": 1, "disagree": 0}, "mean_difference": 2.05, "mean_absolute_difference_as_percent_of_the_mean_size": 3.3, "mean_absolute_difference_in_changes_between_members_as_percent_of_their_mean_size": 11.4}}}]}